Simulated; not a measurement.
{"formula": "Cs2TcO4", "space_group": "Pnma", "property": "altermagnetism and spin splitting", "method": {"name": "r²SCAN", "program": "dft", "known_error": "Its classing of a given order agreed with a second analysis for all 137 antiferromagnets in our tests, so it is as sure as the calculated order and structure."}, "notes": ["These values belong to the calculated collinear order, which may well not be the real one, and another order would have others.", "The remaining notes are on the crystal's structure and ground state.", "r²SCAN can choose the wrong magnetic order, or give one to a crystal that really has none."], "caution": "Some of these results are doubtful; see the notes after them.", "values": {"is_altermagnet": false, "largest_spin_moment_within_a_sphere_μB": 0.4, "best_other_order_less_best_altermagnet_meV_per_magnetic_atom": -0.5}, "structure": {"cell": {"a": 8.553, "b": 6.485, "c": 11.499}, "sites": [["Cs", "4c", 0.0072, 0.25, 0.2048], ["Cs", "4c", 0.3345, 0.25, 0.9128], ["Tc", "4c", 0.2755, 0.25, 0.5786], ["O", "4c", 0.1987, 0.25, 0.4353], ["O", "4c", 0.4801, 0.25, 0.5973], ["O", "8d", 0.2067, 0.0181, 0.6412]], "relaxed_in": "r²SCAN", "starting_structure": "a guess, made by putting other elements into another crystal's structure, and relaxing or resizing it with learned potentials"}, "ground_state": {"method": "r²SCAN", "program": "dft", "energy_above_hull_meV_per_atom": 0, "magnetic_order": "antiferromagnetic", "kind_of_order_is_decided_in_this_method": false}, "notes_on_the_results": {"notes": ["In the calculated order, spins are opposed in all of the Tc–Tc pairs at 5.34 Å and in all at 5.82 Å. The real crystal's pattern can be another.", "It isn't an altermagnet, since an inversion takes one spin's atoms to the other's, which makes the two spins' bands the same at every k-point. Of the orders that were searched, the best altermagnet lies within 1 meV per Tc of it, which is too close to rank. That compares the best order of each sort on the structure and k-points of the search's rougher runs, and so leaves out what each gains by relaxing.", "The remaining notes are on the crystal's structure and ground state.", "The magnetic order is undecided, since the lowest states are too close to rank with confidence.", "Without a U, the gap in r²SCAN of a compound with moments on an open d shell can be several times too narrow."]}}